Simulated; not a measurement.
{"series": "The slip by 1/3[-1 2 -1 0] on (1 0 -1 0) in hcp Ti, by normal strain", "what_changes": "the normal strain", "about": "These values are gathered from the members' own records, and the series may have further members that aren't given here. A pair of members is compared in the methods that have both. The methods disagree on it if two put it in opposite orders, each by more than any stated margin, and it's otherwise too close to tell if one is within that margin. Signs are counted likewise. A percentage is null where the mean size is within the margin. Agreement between methods doesn't show that they're right.", "quantities": [{"quantity": "the highest energy on the straight path, in mJ/m²", "methods_and_checks": [{"for": ["−3% of normal strain", "+3% of normal strain"], "about": "r²SCAN relaxed a member in the DFT code, with plane waves and PAW, and any other functional is a single point on that structure, scaled to its own volume but for HSE06 and TASK. The strain lies along the normal, with the plane's lattice held. Every functional's energy is at r²SCAN's constant normal stress, and counts the work done against that, which is most of the strain's effect, so their agreement on it says little. The energy of slip hasn't been checked against measurements. The effect of strain or of carriers hasn't been checked against measurements."}, {"for": ["none"], "about": "r²SCAN relaxed a member in the DFT code, with plane waves and PAW, and any other functional is a single point on that structure, scaled to its own volume but for HSE06 and TASK. The energy of slip hasn't been checked against measurements."}], "members": [{"member": "−3% of normal strain", "note": "r²SCAN gave atoms moments of up to 0.43 μB, though the host isn't a magnet. It tends to overstate metals' magnetism.", "r2SCAN": 385.0, "PBEsol": 355.0, "RPBE": 398.0, "LDA": 306.0}, {"member": "none", "note": "r²SCAN gave atoms moments of up to 0.46 μB, though the host isn't a magnet. It tends to overstate metals' magnetism.", "r2SCAN": 294.0, "PBEsol": 270.0, "RPBE": 293.0, "LDA": 234.0}, {"member": "+3% of normal strain", "note": "For 4 of the structures r²SCAN's search found a state with moments on most atoms of an element, of up to 0.6 μB, and up to 1.8 meV an atom lower. The host isn't a magnet, so that was taken as the functional's error, and the state without spin is given. Other structures kept more local moments, so their energies may be too low against these. r²SCAN gave atoms moments of up to 0.22 μB, though the host isn't a magnet. It tends to overstate metals' magnetism. The straight path has a cusp or a jump between two of its points, so its true top may lie between them.", "r2SCAN": 230.0, "PBEsol": 189.0, "RPBE": 197.0, "LDA": 165.0}], "agreement": {"margin": 5.0, "all methods": {"on_each_member's_sign": {"agree": 3, "disagree": 0}, "on_each_pair's_order": {"agree": 3, "disagree": 0}}, "PBEsol against r2SCAN": {"on_each_member's_sign": {"agree": 3, "disagree": 0}, "on_each_pair's_order": {"agree": 3, "disagree": 0}, "mean_difference": -31.7, "mean_absolute_difference_as_percent_of_the_mean_size": 10.5, "mean_absolute_difference_in_changes_between_members_as_percent_of_their_mean_size": 11.0}, "RPBE against r2SCAN": {"on_each_member's_sign": {"agree": 3, "disagree": 0}, "on_each_pair's_order": {"agree": 3, "disagree": 0}, "mean_difference": -7.0, "mean_absolute_difference_as_percent_of_the_mean_size": 5.2, "mean_absolute_difference_in_changes_between_members_as_percent_of_their_mean_size": 29.7}, "LDA against r2SCAN": {"on_each_member's_sign": {"agree": 3, "disagree": 0}, "on_each_pair's_order": {"agree": 3, "disagree": 0}, "mean_difference": -68.0, "mean_absolute_difference_as_percent_of_the_mean_size": 22.4, "mean_absolute_difference_in_changes_between_members_as_percent_of_their_mean_size": 12.3}}}]}